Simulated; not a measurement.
{"what": "One Ar atom of 25 eV hits Si(100)-(2×1), with one Br on each dimer atom, along the normal, as an ion from a plasma would", "aimed_at": "a point 0.1 Å from the middle of the widest gap between the top atoms", "series": "Other records change one of the energy, the projectile, the angle, the aim and the surface.", "method": "Born–Oppenheimer dynamics on r²SCAN forces from plane-wave PAW DFT in VASP, at a cutoff of 400 eV, with the PAW files Si_GW, H_GW, Br_GW and Ar_GW, the Γ point, Gaussian smearing of 0.08 eV and no dipole correction. Our script moved the atoms by velocity Verlet, with a varying time step. The slab was relaxed in r²SCAN, to forces of 0.04 eV/Å, and starts at rest, with no thermal or zero-point motion. The Ar arrives as a neutral atom with 25 eV far from the surface, and stands for an ion that has been neutralised on its way in. The atoms at the slab's back are on weak springs, with friction and a mass of at least 16 daltons, so that they take up the shock as a deep solid would. Atoms over 6.1 Å to the side of the first contact have a weaker friction, which takes up what would have spread sideways, unless the projectile has touched them or they're off their sites. Spin-polarised states are tried as atoms come loose. They're also tried every 70 steps while a bond is broken. If a trial's state is lower, and the atom or group that gains the moment is loose, that gets the difference back as motion, having been pulled back by too high a state. Otherwise the difference is lost. Whatever comes clear of the slab is taken out of the cell, and its energy is corrected for the rest of its way by calculating it and the slab apart. The run ends 60 fs after the last atom had 1 eV or was on its way out, or at a limit of time or steps. It goes on for up to 510 fs after the hardest collision while a halogen, or a projectile heavier than He, is driven in and most of the energy is potential, since it may then rebound. If a bond has changed, an atom other than H is over 2 Å from its place, or the slab has gained or lost an atom, it's then relaxed with its back held, which is a sudden quench.", "surface": "The slab was cut from the bulk crystal, with 7 atomic layers and an H-capped back. The lowest 2 layers and their H are held. For this impact it was repeated sideways, to 2 times the area and thickened by 2.7 Å of its crystal. The cell is Si₁₄₄Br₁₆H₃₂, over 236 Å², and 13.7 Å thick. Here only 64 atoms count as its back, and the rest are free.", "known_errors": "This is one trajectory, and no yield or mean. The first collision changes smoothly with the aim and the energy, but what leaves and what damage stays can change wholly with a shift of a few tenths of an Å, as a real surface's vibrations would bring. The surface is undamaged, where one under a plasma is soon disordered. The electrons stay in their ground state, so an ion's neutralisation energy and any heating of the electrons are left out. Along the part of its path that lies no more than 1 Å outside the slab, Lindhard and Scharff's formula puts the projectile's loss to them at 1.8 eV (7% of its energy), which is only a rough guide for so slow an atom. The usual cells' sizes and frictions were tested with the learned potential NEP89 and a ZBL repulsion, on 780 impacts of Ar at 25 to 75 eV on 13 surfaces, against cells of about 800 to 1,500 atoms, which for the amorphous ones were wider but no deeper. The projectile's fate was the same in 97%, and the energy that it kept differed by a mean 0.4% of the impact's. Where either cell lost an atom off its top, both lost as many in about 70%. The counts of broken bonds differed by 28% of their mean. This sort of impact hasn't been checked against measurements.", "depths": "Depths count down from the host's top, which is the highest atom of its own elements in the slab at rest, outside any loose molecule, and are negative above that. Bonds are judged by distance.", "first_atoms_near_the_line_of_flight_in_r²SCAN": [{"atom": "Si", "depth_Å": 1.21, "off_the_line_by_Å": 1.9, "bonded_to": "4 Si", "its_shortest_bond_Å": 2.35}, {"atom": "Si", "depth_Å": 2.45, "off_the_line_by_Å": 0.15, "bonded_to": "4 Si", "its_shortest_bond_Å": 2.37}, {"atom": "Si", "depth_Å": 3.84, "off_the_line_by_Å": 1.84, "bonded_to": "4 Si", "its_shortest_bond_Å": 2.37}, {"atom": "Si", "depth_Å": 6.64, "off_the_line_by_Å": 1.8, "bonded_to": "4 Si", "its_shortest_bond_Å": 2.34}], "outcome_in_r²SCAN": "The Ar is still trapped at the end, and once relaxed lies 3.3 Å beneath the host's top, 2.84 Å from the nearest Si. Nothing leaves within 574 fs. Once relaxed, atoms of the slab that have moved by over 1 Å: 2 Si (the deepest began 8.0 Å beneath the host's top), of which 1 took a like atom's place. The furthest move is 5.51 Å. Bonds between its remaining atoms that are broken: 6 Si–Si. New ones: 8 Si–Si (2.31 to 2.50 Å).", "the_trajectory_in_r²SCAN": {"fs": 574, "steps": 233, "the_projectile's_greatest_depth_Å": 4.2, "its_closest_approaches_Å": {"Br": 2.61, "Si": 1.62}, "falls_to_a_lower_electronic_state": ["0.13 eV at 97 fs"], "greatest_kinetic_energy_of_one_of_the_slab's_atoms_eV": {"Si": {"in_the_trajectory": 11.69, "from_a_head-on_collision_of_two_free_atoms": 24.24}, "Br": {"in_the_trajectory": 0.16, "from_a_head-on_collision_of_two_free_atoms": 22.22}}, "where_the_energy_is_at_the_end_eV": {"the_motion_of_all_that_left": 0.0, "the_motion_of_all_that_stayed": 2.75, "potential_energy": 13.27, "taken_up_by_friction": 8.92, "lost_in_changes_of_electronic_state": 0.13, "lost_by_the_total's_error": -0.06}, "some_steps": {"columns": ["fs", "the projectile's depth, Å", "its kinetic energy, eV", "its nearest atom, Å", "the slab's kinetic energy, eV", "the potential energy, eV"], "rows": [[1.2, -5.02, 25.04, "Br 3.89", 0.0, -0.04], [7.1, -4.37, 25.0, "Br 3.43", 0.0, 0.01], [13.0, -3.72, 24.68, "Br 3.04", 0.0, 0.35], [19.0, -3.07, 23.79, "Br 2.76", 0.01, 1.27], [25.1, -2.42, 22.71, "Br 2.62", 0.06, 2.33], [31.4, -1.77, 22.63, "Br 2.66", 0.19, 2.32], [37.5, -1.12, 23.38, "Br 2.87", 0.32, 1.46], [43.6, -0.48, 23.1, "Si 2.61", 0.38, 1.69], [62.7, 1.15, 4.53, "Si 1.62", 6.95, 13.76], [75.9, 1.46, 0.42, "Si 2.37", 13.89, 10.89], [241.4, 2.56, 0.2, "Si 2.84", 5.76, 15.85], [400.0, 4.02, 0.36, "Si 3.10", 3.66, 14.65], [568.0, 3.24, 0.02, "Si 2.82", 2.52, 13.56]]}}, "the_hardest_collision": {"about": "The step with the greatest force on the projectile, before anything had left. Its potential energy counts from the slab at rest and the projectile far away, and is a single point in each method on r²SCAN's structures. ", "fs": 62.7, "depth_Å": 1.15, "nearest_atom": "Si", "distance_Å": 1.62, "r²SCAN_force_eV_per_Å": 25.4, "the_projectile's_kinetic_energy_eV": 4.53, "potential_energy_eV": {"r²SCAN": 13.77, "r²SCAN+rVV10": 13.57, "PBEsol": 12.86, "RPBE": 14.31}, "the_methods'_spread": "1.45 eV, which is 6% of the impact's energy"}, "afterwards": {"about": "The slab was relaxed in r²SCAN to forces of 0.05 eV/Å, which can leave a few tenths of an eV of strain. The lasting energy is that of this slab over the untouched slab's and the free projectile's. The other methods' are single points on r²SCAN's structures. One k-point couples the damage to its periodic images, so each method's value includes +0.80 eV, by which a shifted 2×2 mesh changes r²SCAN's on the same structures.", "lasting_energy_eV (negative is downhill)": {"r²SCAN": 11.31, "r²SCAN+rVV10": 11.11, "PBEsol": 9.89, "RPBE": 11.07}, "methods_on_its_sign": "they agree", "starting_places_with_no_like_atom_within_1_Å": "1 Si", "the_projectile's_place": "-0.12 0.01 -3.29", "the_furthest_moves_of_over_1_Å": ["Si from -0.15 0.02 -2.45 to 0.03 -0.04 -7.96", "Si from -0.13 0.00 -8.02 to -2.06 0.79 -8.60"]}, "starting_structure": {"about": "36 atoms at and beneath the first contact, relaxed in r²SCAN. All places are in Cartesian Å, with x and y from the aim, and z from the host's top. The line of flight crosses x = y = 0 at z = -0.01.", "cell": [[10.872, 10.872, 0.0], [-10.872, 10.872, 0.0], [0.0, 0.0, 27.7]], "r²SCAN_gap_on_these_k-points_eV": 1.2, "atoms": ["Br 2.57 0.02 2.10", "Br -0.15 -2.69 2.10", "Br -0.14 2.73 2.10", "Br -2.86 0.01 2.10", "Si 3.08 -0.49 -0.01", "Si 0.36 -3.21 -0.01", "Si -0.65 3.24 0.00", "Si -3.37 0.52 0.00", "Si 4.78 -2.20 0.00", "Si 2.07 -4.91 0.00", "Si -2.36 4.95 -0.01", "Si -5.08 2.23 -0.01", "Si -1.57 1.44 -1.20", "Si 1.15 4.16 -1.20", "Si -4.29 -1.27 -1.20", "Si 3.86 -3.99 -1.20", "Si 1.28 -1.41 -1.21", "Si 4.00 1.31 -1.21", "Si -1.44 -4.13 -1.21", "Si -4.16 4.03 -1.21", "Si -0.15 0.02 -2.45", "Si 2.57 2.74 -2.45", "Si -2.87 -2.70 -2.45", "Si 2.58 -2.70 -2.69", "Si -2.86 2.73 -2.69", "Si 5.29 0.01 -2.69", "Si 1.21 1.38 -3.84", "Si -1.50 -1.34 -3.84", "Si 3.93 -1.34 -4.02", "Si -1.50 4.09 -4.02", "Si 1.22 -4.06 -4.02", "Si -4.22 1.37 -4.02", "Si 2.55 0.04 -5.29", "Si -0.17 -2.68 -5.29", "Si -0.11 2.70 -5.29", "Si -2.83 -0.02 -5.29"]}, "run_times": ["r²SCAN relaxation in VASP (192 atoms): 1,240 s on 32 vCPUs (AMD EPYC).", "single points of a free atom or molecule in VASP, in several spin states (r²SCAN) (1 atoms): 32 s on 16 vCPUs (AMD EPYC).", "a leg of a r²SCAN trajectory in VASP, 8 runs (193 atoms): 4,814 to 8,779 s each on 32 vCPUs (AMD EPYC, Intel Xeon).", "single points in VASP (r²SCAN, r²SCAN+rVV10, PBEsol, RPBE), 3 runs (192 to 193 atoms): 375 to 1,694 s each on 32 vCPUs (AMD EPYC, Intel Xeon).", "single points of a free atom or molecule in VASP, in several spin states (r²SCAN, r²SCAN+rVV10, PBEsol, RPBE) (1 atoms): 54 s on 16 vCPUs (AMD EPYC).", "r²SCAN relaxation in VASP, after an impact (193 atoms): 3,254 s on 32 vCPUs (Intel Xeon).", "single point in VASP (r²SCAN), 2 runs (192 to 193 atoms): 621 to 2,682 s each on 32 vCPUs (AMD EPYC).", "r²SCAN single point in VASP, with Bader's charges by critic2 (192 atoms): 284 s on 32 vCPUs (AMD EPYC)."]}